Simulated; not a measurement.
{"film": "amorphous In–Zn oxide (In:Zn = 1:3)", "defect": "one added F", "series": "Added F atoms in amorphous In–Zn oxide (In:Zn = 1:3), from site to site", "method": "Plane-wave PAW DFT in our DFT code, at the one k-point (¼, ¼, ¼) and at the film's own fixed lattice. r²SCAN found the structures, with the middle of a smooth cutoff at 330 eV in the searches and then at 540 eV. HSE06, DD-PBE0 and HISS are single points at those structures, at 510 eV. DD-PBE0 has 1/ε∞ = 0.252 of exact exchange, by the film's calculated ε∞, and HISS is a double range-separated hybrid. An even number of electrons was relaxed without spin, and then tested for a lower magnetic state in r²SCAN, but not in the hybrids. \"HSE06, relaxed\" is no single point, but has each structure converged again in HSE06. At each charge DFT relaxed starting structures about the site. Where a first round of those gave a form of the wanted sort, with an even number of electrons, a learned potential proposed more. The lowest form of that sort was taken, which needn't be the lowest in the cell. Where hops were searched, it then settled, step by step, into any lower minimum that it reaches with its charge kept, either over less than 0.2 eV or, if that minimum is no hop away, by a way no higher than its lowest hop. The film wasn't annealed about it. Only the ion F⁻ was searched, between the film's atoms or in the place of an O that it pushes out. The first starts lay within about 3.5 Å of the chosen O, and were followed wherever they relaxed to. A hop moves the defect by over 1.5 Å, or changes which anions are bonded to each other. It keeps its charge all the way, and in r²SCAN has a barrier back of at least 0.15 eV. Ways on which the charge leaves for a band weren't aimed at, and don't count. A move of under 2.5 Å counts only if the ion both loses a metal and gains one. Changing places with an O was hardly searched. A hop may only cross the void that it's in, and leaving that can take several times as much, so the lowest doesn't show how mobile it is. A hop's barrier is r²SCAN's highest saddle over the start, with no zero-point energy or correction for images. Where it has several, those within 0.1 eV of that one were tested too, and some lower ones, as where its prefactor is large. Its rate adds the waiting time over any of them that lengthens the wait by a quarter or more in some method. An untested one may still be the slowest. A rate is along that one way, and counts no time in any minimum but the start. A hop's end may fall further. A single hop may be undone, so these aren't the activation energies of diffusion. Climbing-image nudged elastic bands (NEBs) ran towards the likeliest neighbouring minima. A saddle was sought at each hump, and any that converged was relaxed down both sides, until saddles, or NEBs with no hump, joined the two ends, or a few rounds had run. The lowest hops found are given, with each sort of end in turn. Rates are from harmonic transition-state theory with quantum modes and no thermal expansion, times Skodje and Truhlar's tunnelling factor for a parabolic barrier. A prefactor is one saddle's rate divided by exp(−barrier/kT), so it includes the zero-point energy, which the barrier leaves out. Every method's rate has r²SCAN's prefactor, in which any other mode within 15 cm⁻¹ of zero counts as 15. The modes are the whole cell's, at the lower cutoff. Structures and charges are r²SCAN's. A way that was still unjoined after a few rounds of NEBs was dropped, unless those put it under every joined hop, in which case more were run. In, Ga and Zn count as bonded to O, F or N within 2.65, 2.35 and 2.5 Å, and to Cl within 0.35 more. Two anions are bonded within 2.1 Å, or 2.3 with Cl. A metal's count of O leaves out an added O₂. Its bond to O is broken or made if it passes that length by 0.15 Å on both sides.", "film's_making": "The film is modelled by 7 cubic, periodic and stoichiometric cells of 153 atoms, with no surface and no hydrogen of their own. A learned potential cooled each from a melt, at 30 K/ps from 1,900 to 700 K, at no pressure. Most compositions were cooled more slowly, but those like this one then tend to crystallise. 3 more of this film's cells were dropped for beginning to crystallise. r²SCAN relaxed the cells to zero pressure, though a cube keeps a shear stress of about 1 GPa, and aged them: it put a vacancy (neutral, and +2) or a proton at each O, or a hydride beside each metal atom, relaxed, undid that and relaxed again, and kept any form that was over 0.04 eV lower with no O–O or metal–metal bond. A wider search can still find lower ones. A sputtered or ALD film isn't made so, and its structure may differ.", "known_errors": "At 14 sites of seven such defects in two compositions, r²SCAN's search was repeated with about twice the starts and paths. Two, of F and Cl in an O's place, found lower starts and hadn't ended. Of the others' 14 lowest barriers, eight stayed within 0.05 eV, and six fell, by 3 to 23%, so a lower hop is often missed. Converged again in cells four times as large, in r²SCAN at the lower cutoff, 13 barriers moved by 0.06 eV (root mean square; 4% of their mean), and one of them by about 20%. Another, which moves 26 atoms, didn't converge there. At the same structures, 94 r²SCAN barriers, none of them O₂'s, differed in VASP by 0.05 eV (root mean square; 4% of their mean), and the oxide ion's by 9%. Against the RPA at the same structures, 131 barriers of F, Cl, N₂ and the oxide ion differed by 8% in r²SCAN, 4% in HSE06, 5% in DD-PBE0 and 14% in HISS (root mean squares, over their mean of 1.3 eV). These defects' prefactors weren't tested, and nor was the harmonic approximation.", "lab_check": "We know of no measured barrier or rate that is surely this defect's, so these values are unchecked.", "cell": {"atoms": "In18 Zn54 O81", "side_Å": 12.27, "film's_density_g/cm³": 6.03}, "site": "cell 2, site 130, an O that was chosen at random, apart from its cell's others", "charges": [{"charge": "−1", "start": {"it_is": "a fluoride ion", "its_anions": [{"atom": "F", "its_metals_(and_how_many_O_each_has)": "Zn at 2.04 Å (3 O), Zn at 2.11 Å (3 O), In at 2.56 Å (5 O)", "Bader_charge_e": -0.81}]}, "search": "21 relaxations at neighbouring places, 13 NEBs and 14 saddles, some of which may be the same", "hops": [{"hop": "F moves to another place", "its_move_Å": 1.93, "its_metals": {"kept": "Zn2", "lost": "In", "gained": "Zn2"}, "saddles_on_the_way": 2, "film's_change": {"furthest_move": "O by 2.01 Å", "move_over_0.5_Å": "5 O, 1 F and 3 Zn", "bonds_broken": "3 In–O and 5 Zn–O", "bonds_made": "1 In–O and 4 Zn–O"}, "saddle": {"its_unstable_mode_moves_most": "O", "its_anions": [{"atom": "F", "its_metals_(and_how_many_O_each_has)": "Zn at 2.03 Å (4 O), Zn at 2.04 Å (3 O), Zn at 2.25 Å (4 O), Zn at 2.25 Å (5 O)", "Bader_charge_e": -0.8}], "moving_O's_metals": "Zn at 1.93 Å (5 O), Zn at 1.98 Å (4 O), In at 2.19 Å (6 O)", "atoms_within_3.5_Å_of_the_moving_O_xyz": "O 0.00 0.00 0.00; Zn -1.70 0.83 0.42; Zn 1.26 -1.52 -0.18; In 0.18 0.49 -2.13; Zn 1.81 1.77 0.34; F 2.63 -0.10 0.31; O -1.70 1.31 -1.65; O 1.68 -0.98 -2.02; Zn -1.75 -1.98 -1.32; O -2.23 -2.00 0.57; O 1.55 2.16 -1.60; O -1.38 1.26 2.61; O 1.12 -2.89 1.19", "imaginary_wavenumber_cm⁻¹": 128}, "end": {"it_is": "a fluoride ion", "its_anions": [{"atom": "F", "its_metals_(and_how_many_O_each_has)": "Zn at 2.00 Å (3 O), Zn at 2.04 Å (4 O), Zn at 2.19 Å (4 O), Zn at 2.21 Å (4 O)", "Bader_charge_e": -0.8}]}, "end_over_the_start_eV": {"r²SCAN": 0.32, "HSE06": 0.34, "DD-PBE0": 0.34, "HISS": 0.42, "HSE06, relaxed": 0.34}, "barrier_eV": {"r²SCAN": 0.94, "HSE06": 0.97, "DD-PBE0": 0.98, "HISS": 1.07, "HSE06, relaxed": 0.96}, "barrier's_range_across_methods": {"eV": 0.13, "percent_of_their_mean": 14}, "zero-point_change_eV": -0.03, "other_saddles_that_slow_it": [{"over_r²SCAN's_highest_eV": {"r²SCAN": -0.09, "HSE06": -0.11, "DD-PBE0": -0.11, "HISS": -0.12}, "imaginary_wavenumber_cm⁻¹": 95, "zero-point_change_eV": -0.03, "prefactor_THz": {"100 °C": 37.0, "250 °C": 35.0, "400 °C": 34.0}}], "rates": {"100 °C": {"prefactor_THz": 80.0, "log10_of_the_rate_per_second": {"r²SCAN": 1.2, "HSE06": 0.7, "DD-PBE0": 0.7, "HISS": -0.6, "HSE06, relaxed": 0.9}, "range_in_decades": 1.8}, "250 °C": {"prefactor_THz": 76.0, "log10_of_the_rate_per_second": {"r²SCAN": 4.8, "HSE06": 4.4, "DD-PBE0": 4.4, "HISS": 3.5, "HSE06, relaxed": 4.6}, "range_in_decades": 1.2}, "400 °C": {"prefactor_THz": 74.0, "log10_of_the_rate_per_second": {"r²SCAN": 6.7, "HSE06": 6.5, "DD-PBE0": 6.4, "HISS": 5.8, "HSE06, relaxed": 6.6}, "range_in_decades": 0.9}}, "notes": ["Its rates count the other saddle given too, while the barrier and the prefactor beside them are those of r²SCAN's highest alone. A height over it is from single points at both saddles, as the search left them, with spin tested only at a narrow gap. Relaxed HSE06 takes HSE06's."]}, {"hop": "F moves to another place", "its_move_Å": 3.04, "its_metals": {"kept": "In", "lost": "Zn2", "gained": "Zn"}, "saddles_on_the_way": 1, "film's_change": {"furthest_move": "F by 3.04 Å", "move_over_0.5_Å": "1 F, 3 O and 4 Zn", "bonds_broken": "1 In–O and 3 Zn–O", "bonds_made": "1 In–O and 3 Zn–O"}, "saddle": {"its_unstable_mode_moves_most": "O", "its_anions": [{"atom": "F", "its_metals_(and_how_many_O_each_has)": "Zn at 1.93 Å (4 O), In at 2.16 Å (5 O)", "Bader_charge_e": -0.79}], "moving_O's_metals": "Zn at 1.97 Å (4 O), Zn at 2.01 Å (4 O), In at 2.14 Å (6 O)", "atoms_within_3.5_Å_of_the_moving_O_xyz": "O 0.00 0.00 0.00; Zn 1.27 -1.49 -0.16; Zn -1.74 0.93 0.38; In 0.10 0.61 -2.05; O 1.74 -0.71 -1.91; Zn 1.63 2.21 0.40; O -1.80 1.46 -1.53; F -1.63 0.37 2.23; Zn -1.90 -1.81 -1.08; O 1.38 2.35 -1.49; O -2.47 -1.84 0.80; O 0.94 -2.73 1.36", "imaginary_wavenumber_cm⁻¹": 162}, "end": {"it_is": "a fluoride ion", "its_anions": [{"atom": "F", "its_metals_(and_how_many_O_each_has)": "Zn at 1.89 Å (4 O), In at 2.19 Å (5 O)", "Bader_charge_e": -0.79}]}, "end_over_the_start_eV": {"r²SCAN": 1.37, "HSE06": 1.51, "DD-PBE0": 1.51, "HISS": 1.68, "HSE06, relaxed": 1.5}, "barrier_eV": {"r²SCAN": 1.81, "HSE06": 1.99, "DD-PBE0": 1.99, "HISS": 2.16, "HSE06, relaxed": 1.98}, "barrier's_range_across_methods": {"eV": 0.34, "percent_of_their_mean": 17}, "zero-point_change_eV": -0.04, "rates": {"100 °C": {"prefactor_THz": 63.0, "log10_of_the_rate_per_second": {"r²SCAN": -10.7, "HSE06": -13.0, "DD-PBE0": -13.1, "HISS": -15.4, "HSE06, relaxed": -13.0}, "range_in_decades": 4.6}, "250 °C": {"prefactor_THz": 57.0, "log10_of_the_rate_per_second": {"r²SCAN": -3.7, "HSE06": -5.4, "DD-PBE0": -5.4, "HISS": -7.0, "HSE06, relaxed": -5.4}, "range_in_decades": 3.3}, "400 °C": {"prefactor_THz": 55.0, "log10_of_the_rate_per_second": {"r²SCAN": 0.2, "HSE06": -1.1, "DD-PBE0": -1.1, "HISS": -2.4, "HSE06, relaxed": -1.1}, "range_in_decades": 2.6}}}], "barriers_of_the_other_hops_that_were_found,_in_r²SCAN_at_the_lower_cutoff_eV": [2.23]}], "note_on_the_runs": "A run of rough relaxations has up to four, with the time of all and the steps of the longest.", "run_times": ["rough r²SCAN relaxations of a search, in our DFT code, 6 runs (154 atoms): 192 to 805 s each on 4 vCPUs (AMD EPYC, Intel Xeon).", "rough r²SCAN bands, with their saddles and descents, in our DFT code, 13 runs (154 atoms): 515 to 5,613 s each on 4 vCPUs (AMD EPYC, Intel Xeon).", "r²SCAN saddle search and single point, in our DFT code, 2 runs (154 atoms): 248 to 249 s each on 8 vCPUs (AMD EPYC).", "single points in HSE06, DD-PBE0, HISS, with the search for lower states, in our DFT code, 4 runs (154 atoms): 496 to 793 s each on 16 vCPUs (AMD EPYC, Intel Xeon).", "HSE06 saddle search and single point, in our DFT code, 2 runs (154 atoms): 423 to 980 s each on 16 vCPUs (AMD EPYC, Intel Xeon).", "r²SCAN relaxation and single point, in our DFT code, 2 runs (154 atoms): 193 to 197 s each on 8 vCPUs (Intel Xeon).", "HSE06 relaxation and single point, in our DFT code, 2 runs (154 atoms): 318 to 513 s each on 16 vCPUs (AMD EPYC, Intel Xeon).", "the whole cell's rough r²SCAN force constants, by finite differences, in our DFT code, 4 runs (154 atoms): 152 to 191 s each on one H100.", "single points in r²SCAN, HSE06, DD-PBE0, HISS, with the search for lower states, in our DFT code, 2 runs (154 atoms): 46 to 61 s each on one H100."]}